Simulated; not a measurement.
{"formula": "La2(SO4)3", "space_group": "C2/c", "property": "orbital make-up of the electronic states", "method": {"name": "r²SCAN, with Löwdin's projections of the states", "program": "our DFT code", "known_error": "In our tests on 61 crystals, our DFT code and VASP agreed within 0.05 eV on a centre and 1 point on a share nine times in ten, but another choice of orbitals often changes a share by 10 to 60% of itself, and typically moves a centre by 0.1 eV, or by 0.3 for an early metal's d and 0.7 for a metal's p."}, "notes": ["Our DFT code projects the states on free atoms' orbitals, made orthogonal by Löwdin's method, and our own script averages over energy, so counts and shares are approximate.", "A shell's centre is the mean energy of the middle 80% of its filled states, over all its element's atoms, and its marks are the means around their 10% and 90% points. Its count includes its share of the bonds, so a formally empty shell has one too.", "What a shell has below the lowest energy that is counted, as in the 2s bands of N, O and F, is left out, so its count can be short.", "Energies are from the valence-band top, and states are counted down to −12 eV. A shell may have gaps between its marks, so its centre is a mean and needn't be a level. Weight in a distant band can pull a mark far out, and the centre too.", "The shares of the highest filled and the lowest empty state are means over any states that are degenerate with them. Those within 0.3 eV can differ, since a flatter band nearby can outweigh that state.", "The rest of the states lies in shells that aren't named, such as most elements' outer s, or in no orbital, as between the atoms. Most metals' empty p shells aren't projected on, so their neighbours' counts and shares take in part of that weight.", "The d shell of La is wide enough to take in part of the neighbours' states, so its weight in the filled states can be too high.", "The f shell of La is empty in the free atom, so its count is mixed in from other states, and its weight in the filled states depends much on the projection.", "r²SCAN puts the empty f levels of La too low, so their share of the lowest empty states can be too high.", "The remaining notes are on the crystal's structure and ground state.", "The gap in r²SCAN is typically 20 to 30% too narrow, by our tests."], "caution": "The crystal's structure or ground state is in some doubt; see the notes after the results.", "structure": {"cell": {"a": 21.869, "b": 6.804, "c": 7.08, "beta": 107.32}, "sites": [["La", "8f", 0.1316, 0.1497, 0.1309], ["S", "4e", 0, 0.1637, 0.25], ["S", "8f", 0.1837, 0.3131, 0.6792], ["O", "8f", 0.0218, 0.2818, 0.1092], ["O", "8f", 0.0554, 0.0353, 0.3526], ["O", "8f", 0.1482, 0.4978, 0.6266], ["O", "8f", 0.1532, 0.1897, 0.8024], ["O", "8f", 0.1776, 0.193, 0.4997], ["O", "8f", 0.2494, 0.1505, 0.2117]], "relaxed_in": "r²SCAN", "starting_structure": "a guess, made by putting other elements into another crystal's structure, and relaxing or resizing it with learned potentials"}, "values": {"filled_shells": {"La 5d": {"electrons_per_atom": 1.0, "centre_eV": -4.02, "lower_mark_eV": -7.7, "upper_mark_eV": -0.8}, "La 4f": {"electrons_per_atom": 0.2, "centre_eV": -2.41, "lower_mark_eV": -6.5, "upper_mark_eV": -0.4}, "S 3p": {"electrons_per_atom": 1.2, "centre_eV": -6.02, "lower_mark_eV": -6.5, "upper_mark_eV": -4.0}, "O 2p": {"electrons_per_atom": 4.8, "centre_eV": -2.67, "lower_mark_eV": -6.5, "upper_mark_eV": -0.3}}, "shares_within_0.3_eV_of_the_valence_band_top_percent": {"O 2p": 98, "La 5d": 1, "La 4f": 1, "the rest": 1}, "shares_within_0.3_eV_of_the_conduction_band_bottom_percent": {"La 4f": 97, "La 5d": 1, "O 2p": 1, "the rest": 1}, "shares_of_the_highest_filled_state_percent": {"O 2p": 98, "La 5d": 1, "the rest": 1}, "shares_of_the_lowest_empty_state_percent": {"La 4f": 96, "La 5d": 1, "the rest": 2}}, "ground_state": {"method": "r²SCAN", "program": "our DFT code", "energy_above_hull_meV_per_atom": 0, "magnetic_order": "none"}, "notes_on_the_results": {"notes": ["The remaining notes are on the crystal's structure and ground state.", "Learned potentials relaxed some other structures of this formula and put them higher, and DFT didn't calculate them, so one may still be lower."]}, "run_times": {"this_property": ["Our DFT code, r²SCAN single point with density of states (34 atoms, 4×4×4 k-mesh, 648-point k-mesh for the density of states): 2.0 min on 16 vCPUs (AMD EPYC)."]}}